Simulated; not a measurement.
{"material": "amorphous Si₇₇Al₂₃ oxynitride with 13% N", "family": "silicate, aluminate and oxynitride glasses", "design": {"Al": 23, "Mg": 0, "Sr": 0, "La": 0, "Y": 0, "Sc": 0, "Ta": 0, "Ti": 0, "nitrogen": 13}, "nominal_atomic_percent": {"Si": 27.8, "Al": 8.3, "O": 55.59, "N": 8.31}, "method": "One small cell of this glass, which a learned potential quenched from the melt. r²SCAN in the DFT code relaxed the atoms without spin, in a cell whose volume the potential had set, and HSE06 was run on the result. A gap lies between a cell's highest filled and lowest empty levels at Γ, so tail and defect states count. The formation energy is from the elements' crystals and O₂ and N₂ molecules, with no correction. The quench is many orders of magnitude faster than any real melt's, and the glass has no hydrogen or pores, so a deposited film may be denser or lighter. This composition may crystallise, unmix or lose nitrogen when it is really melted.", "check_against_measurements": "None of these values has been checked against measurements.", "atoms_in_the_cell": {"Al": 6, "N": 6, "O": 44, "Si": 22}, "shows_crystalline_order": false, "formation_energy_ev_per_atom": -2.659, "r2scan_gap_ev": 4.375, "hse06_gap_ev": 5.334, "relaxation": {"converged": true, "steps": 6, "energy_change_ev": -0.073, "largest_force_left_ev_per_angstrom": 0.048}, "structure_from_the_learned_potential": {"cubic_cell_side_angstrom": 10.224, "positions_angstrom": {"Al": [[2.741, 0.811, 0.238], [8.034, 5.201, 6.884], [7.195, 7.458, 8.396], [1.669, 8.795, 3.85], [7.391, 1.787, 3.765], [3.931, 1.717, 8.226]], "N": [[9.322, 3.779, 7.104], [6.353, 1.661, 5.254], [0.958, 1.676, 2.937], [7.638, 8.701, 2.312], [0.102, 9.313, 3.063], [9.638, 1.062, 8.127]], "O": [[9.443, 6.251, 6.532], [7.659, 9.961, 6.928], [8.583, 8.504, 8.703], [6.609, 10.12, 0.134], [2.303, 0.907, 8.65], [5.728, 8.045, 9.103], [3.116, 3.639, 1.952], [7.981, 10.192, 4.412], [4.887, 0.305, 8.382], [4.008, 6.95, 5.879], [3.125, 5.244, 4.135], [0.604, 3.726, 4.714], [6.691, 1.181, 2.331], [6.677, 4.307, 6.188], [2.191, 4.719, 10.161], [8.973, 7.719, 4.573], [9.812, 5.202, 10.109], [8.985, 0.602, 1.318], [6.686, 6.972, 6.745], [3.671, 2.374, 9.968], [5.721, 6.721, 1.698], [3.964, 9.559, 0.319], [5.352, 4.331, 2.904], [0.757, 2.693, 9.819], [3.413, 2.565, 4.131], [5.152, 9.082, 2.691], [1.416, 7.36, 5.077], [7.662, 5.704, 8.703], [1.776, 5.185, 6.431], [1.251, 0.122, 0.734], [7.087, 2.203, 7.684], [5.611, 9.151, 5.622], [8.318, 3.199, 9.543], [6.142, 7.119, 4.18], [0.373, 4.04, 1.986], [3.349, 0.745, 2.15], [8.728, 2.807, 3.493], [7.378, 4.866, 1.064], [1.452, 2.713, 7.162], [2.697, 8.301, 2.517], [2.471, 0.01, 4.479], [4.876, 4.68, 0.302], [10.14, 8.918, 6.654], [4.607, 2.807, 7.108]], "Si": [[6.776, 0.069, 5.639], [0.712, 4.148, 0.389], [3.764, 9.345, 1.987], [3.804, 3.965, 3.377], [8.608, 2.538, 8.055], [8.26, 4.758, 9.93], [3.496, 3.881, 0.417], [6.211, 7.851, 2.734], [5.577, 7.5, 5.663], [0.255, 0.385, 1.96], [0.064, 3.093, 3.301], [0.65, 3.912, 6.348], [2.652, 6.117, 5.427], [10.016, 7.528, 5.802], [9.064, 9.675, 7.692], [0.939, 1.804, 8.428], [2.53, 1.319, 3.544], [5.363, 9.535, 9.518], [8.777, 8.954, 3.556], [7.446, 0.053, 1.485], [5.855, 5.121, 1.538], [6.122, 2.818, 6.504]]}}, "structure_relaxed_by_dft": {"cubic_cell_side_angstrom": 10.224, "positions_angstrom": {"Al": [[2.745, 0.8, 0.239], [8.047, 5.17, 6.869], [7.184, 7.445, 8.395], [1.685, 8.807, 3.873], [7.401, 1.782, 3.766], [3.928, 1.729, 8.208]], "N": [[9.327, 3.751, 7.094], [6.349, 1.661, 5.252], [0.973, 1.683, 2.944], [7.658, 8.702, 2.318], [0.124, 9.328, 3.088], [9.631, 1.05, 8.132]], "O": [[9.426, 6.267, 6.555], [7.651, 9.951, 6.924], [8.572, 8.492, 8.698], [6.629, 10.113, 0.13], [2.308, 0.895, 8.639], [5.715, 8.046, 9.094], [3.096, 3.655, 1.959], [7.997, 10.202, 4.409], [4.893, 0.323, 8.409], [3.999, 6.951, 5.873], [3.122, 5.249, 4.145], [0.617, 3.74, 4.704], [6.677, 1.201, 2.325], [6.684, 4.299, 6.154], [2.171, 4.724, 10.153], [8.972, 7.72, 4.584], [9.795, 5.192, 10.078], [8.988, 0.615, 1.363], [6.677, 6.978, 6.737], [3.654, 2.389, 9.971], [5.742, 6.728, 1.686], [3.964, 9.55, 0.339], [5.338, 4.354, 2.907], [0.75, 2.705, 9.779], [3.433, 2.578, 4.145], [5.179, 9.08, 2.671], [1.412, 7.361, 5.088], [7.644, 5.681, 8.693], [1.778, 5.178, 6.444], [1.247, 0.131, 0.728], [7.083, 2.203, 7.677], [5.617, 9.148, 5.607], [8.306, 3.173, 9.551], [6.124, 7.105, 4.175], [0.354, 4.026, 1.959], [3.35, 0.742, 2.159], [8.732, 2.814, 3.498], [7.371, 4.853, 1.058], [1.469, 2.683, 7.134], [2.715, 8.309, 2.55], [2.499, 0.02, 4.496], [4.86, 4.695, 0.307], [10.133, 8.928, 6.65], [4.614, 2.824, 7.102]], "Si": [[6.784, 0.068, 5.627], [0.693, 4.149, 0.369], [3.777, 9.35, 2.008], [3.792, 3.979, 3.375], [8.604, 2.514, 8.065], [8.247, 4.737, 9.917], [3.473, 3.896, 0.416], [6.231, 7.851, 2.738], [5.576, 7.506, 5.659], [0.262, 0.387, 1.968], [0.067, 3.094, 3.295], [0.654, 3.894, 6.345], [2.643, 6.116, 5.44], [9.998, 7.531, 5.822], [9.048, 9.666, 7.693], [0.94, 1.789, 8.411], [2.54, 1.327, 3.559], [5.371, 9.532, 9.53], [8.801, 8.956, 3.564], [7.449, 0.065, 1.5], [5.851, 5.127, 1.531], [6.129, 2.819, 6.498]]}}, "run_times": ["a learned potential's quench at 7 K/ps in LAMMPS, 4 melts to a run, 4 runs (399 atoms): 4,625 to 6,716 s each on 4 vCPUs (AMD EPYC).", "a learned potential's quench of 6 small cells in LAMMPS (83 atoms): 472 s on 4 vCPUs (AMD EPYC).", "r²SCAN relaxation, 6 runs (78 to 83 atoms): 18 to 93 s each on 16 vCPUs (AMD EPYC).", "r²SCAN single point, 6 runs (78 to 83 atoms): 6 to 13 s each on 16 vCPUs (AMD EPYC, Intel Xeon).", "HSE06 single point, 6 runs (78 to 83 atoms): 12 to 29 s each on 16 vCPUs (AMD EPYC, Intel Xeon)."]}